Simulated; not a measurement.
{"property": "ideal shear strength", "host": "WSe2", "host_structure": "2H", "load": "shear on (0 0 0 1) along [2 -1 -1 0]", "series": ["Ideal strengths of 2H-WSe2", "The ideal strength of 2H crystals in shear on (0 0 0 1) along [2 -1 -1 0]"], "definition": "The crystal's (0 0 0 1) planes, whose normal is z, are sheared evenly towards [2 -1 -1 0], which is x, with its atoms and the other five stresses relaxed. The ideal strength is the first peak of the true stress against the engineering strain, along a path that keeps the cell's periodicity and the symmetry that the load leaves. It is an upper bound for a crystal with no defects, and real ones usually fail far below it.", "method": "r²SCAN+rVV10, rev-vdW-DF2 and optB88-vdW each relaxed the crystal and followed its own path, in VASP 6.6.1 (a patched build), in a cell of 6 atoms with 1,024 k-points and Gaussian smearing of 0.1 eV. All values are from plane waves to 600 eV and the PAW datasets W_sv_GW and Se_GW (but Se_sv_GW in rev-vdW-DF2 and Se_sv_GW in optB88-vdW). Stresses were corrected for the basis's Pulay stress. An optimiser of ours relaxed whatever the load's symmetry leaves free, until what was left should change the stress by about 1% or 0.02 GPa, though a point, even the peak, can be some 6% high where the crystal is about to give way. The highest point was then nudged, within that symmetry, and relaxed again more tightly. A fall of under 2% or 0.03 GPa isn't counted as a peak. The peak is the highest calculated point, so its strain can be off by half a step, and its stress can be about 2% low. The runs had no spin. r²SCAN+rVV10's path was tested near its highest stress, and further back if it was unstable there. The test took the phonons by finite displacements (Phonopy), at the 4 wavevectors of a supercell of 24 atoms with 64 k-points, and long waves in every direction from the elastic constants under that stress. It misses instabilities at other wavevectors, and any that has healed by that strain. Wavevectors are in the conventional cell's reciprocal vectors. Gaps are those on the k-mesh. There is no spin–orbit coupling, zero-point motion or temperature.", "known_errors": "On the cases calculated so far, the main method missed its check against published measurements, most of them taken from abstracts or at second hand: a crystal's lowest limit in shear differed from the stress at an indenter's first pop-in by 38% (1.9 GPa) at the median of 22 crystals, and was the higher in 12, and the order was right in 83% of the pairs whose measurements differ by over 30%. In a sample of cases, a finer k-mesh with less smearing moved most peaks by under 1%, but several metals' by up to 7%. Where a curve pauses, the mesh can also decide whether that pause counts as the first peak, and so change the value severalfold. Single points in a second code, our DFT code, on the same structures gave most peak stresses within 2%, and all over 1 GPa within 6%. ", "peak_stress_GPa": {"r2SCAN+rVV10": 0.68, "rev-vdW-DF2": 0.57, "optB88-vdW": 0.52}, "agreement": "The methods span 0.16 GPa, or 27% of their mean size.", "strain_at_the_peak_percent": {"r2SCAN+rVV10": 7.0, "rev-vdW-DF2": 7.0, "optB88-vdW": 7.0}, "how_the_path_ends": {"r2SCAN+rVV10, rev-vdW-DF2 and optB88-vdW": "The stress passes through a smooth peak."}, "earlier_instability": "In r²SCAN+rVV10 no tested phonon or long wave is clearly unstable at a strain of 6.1%, where the stress is 98% of its highest.", "peak_stress_over_modulus_under_this_load_r2SCAN+rVV10": 0.043, "unstrained_crystal": {"space_group": "P6_3/mmc (194)", "conventional_cell_to_which_the_indices_refer": {"r2SCAN+rVV10": {"a_ang": 3.301, "c_ang": 13.171, "gamma": 120.0}, "rev-vdW-DF2": {"a_ang": 3.304, "c_ang": 13.23, "gamma": 120.0}, "optB88-vdW": {"a_ang": 3.328, "c_ang": 13.314, "gamma": 120.0}}, "modulus_under_this_load_from_the_elastic_constants_r2SCAN+rVV10_GPa": 15.9, "the_same_from_a_parabola_through_the_path's_first_three_points_r2SCAN+rVV10_GPa": 16.2, "structure_r2SCAN+rVV10": {"cell_ang": [[3.301, 0.0, 0.0], [-1.651, 2.859, 0.0], [0.0, 0.0, 13.171]], "atoms_ang": ["W 0.000 1.906 3.293", "W 1.651 0.953 9.878", "Se 0.000 1.906 8.212", "Se 1.651 0.953 1.627", "Se 1.651 0.953 4.959", "Se 0.000 1.906 11.544"]}}, "path_r2SCAN+rVV10": {"columns": ["strain_percent", "stress_GPa", "energy_meV_per_atom", "volume_change_percent", "strain_along_z_percent", "the_W–Se_bond_that_stretches_most_ang", "space_between_layers_ang", "gap_eV"], "rows": ["0.0 | 0.0 | 0.0 | 0.0 | 0.0 | 2.531 | 3.254 | 1.13", "1.4 | 0.22 | 0.2 | 0.0 | 0.0 | 2.532 | 3.256 | 1.13", "3.5 | 0.5 | 1.2 | 0.3 | 0.3 | 2.533 | 3.272 | 1.14", "5.2 | 0.63 | 2.5 | 0.6 | 0.6 | 2.533 | 3.294 | 1.16", "6.1 | 0.67 | 3.2 | 0.8 | 0.8 | 2.533 | 3.309 | 1.17", "7.0 | 0.68 | 3.9 | 1.1 | 1.1 | 2.533 | 3.323 | 1.18", "7.9 | 0.67 | 4.7 | 1.2 | 1.2 | 2.533 | 3.336 | 1.19", "8.8 | 0.65 | 5.5 | 1.5 | 1.5 | 2.533 | 3.349 | 1.2", "10.5 | 0.56 | 6.8 | 1.8 | 1.8 | 2.533 | 3.371 | 1.22"]}, "tests_of_stability_r2SCAN+rVV10": {"columns": ["strain_percent", "lowest_phonon", "stiffness_of_the_softest_long_wave_GPa"], "rows": ["6.1 | 0.40 THz at Γ | 2.7"]}, "path_rev-vdW-DF2_strain_percent_and_stress_GPa": "0.0 0.0; 1.4 0.19; 3.5 0.43; 5.2 0.54; 6.1 0.57; 7.0 0.57; 7.9 0.57; 8.3 0.55; 8.8 0.54; 10.5 0.47", "path_optB88-vdW_strain_percent_and_stress_GPa": "0.0 0.0; 1.4 0.16; 3.5 0.39; 5.2 0.48; 6.1 0.5; 7.0 0.52; 7.9 0.5; 8.8 0.47; 10.5 0.39", "at_the_highest_stress_r2SCAN+rVV10": {"space_group": "C2/c (15)", "stresses_xx_yy_zz_yz_xz_xy_GPa_tension_positive": [0.01, 0.01, 0.01, 0.0, 0.68, 0.0], "bonds_in_the_cell_with_their_lengths_unstrained_and_here_ang": ["12 W–Se: 2.53 to 2.53"], "structure": {"cell_ang": [[3.3, 0.0, 0.0], [-1.65, 2.86, 0.0], [0.922, 0.0, 13.31]], "atoms_ang": ["W 0.230 1.839 3.328", "W 2.341 1.021 9.982", "Se 0.688 1.975 8.317", "Se 1.877 0.885 1.662", "Se 1.884 0.885 4.993", "Se 0.695 1.975 11.648"]}}, "run_times": ["r²SCAN+rVV10 relaxation of the crystal, in VASP (6 atoms): 1,107 s on 16 vCPUs (AMD EPYC).", "r²SCAN+rVV10 relaxations along the path, in VASP, 3 runs (6 atoms): 1,211 to 1,488 s each on 16 vCPUs (AMD EPYC).", "r²SCAN+rVV10 phonons and stiffness of the unstrained crystal, in VASP (24 atoms): 2,161 s on 32 vCPUs (AMD EPYC).", "r²SCAN+rVV10 phonons and stiffness of the strained crystal, in VASP (24 atoms): 3,701 s on 32 vCPUs (AMD EPYC).", "rev-vdW-DF2 relaxation of the crystal, in VASP (6 atoms): 1,249 s on 16 vCPUs (AMD EPYC).", "rev-vdW-DF2 relaxations along the path, in VASP, 9 runs (6 atoms): 1,365 to 3,534 s each on 16 vCPUs (AMD EPYC, Intel Xeon).", "optB88-vdW relaxation of the crystal, in VASP (6 atoms): 1,380 s on 16 vCPUs (Intel Xeon).", "optB88-vdW relaxations along the path, in VASP, 8 runs (6 atoms): 1,284 to 1,915 s each on 16 vCPUs (AMD EPYC, Intel Xeon)."]}